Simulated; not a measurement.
{"property": "how strain changes a point defect's energies", "host": "hexagonal La2O3", "formula": "La2O3", "defect": "an interstitial H paired with an interstitial H", "symbol": "H_i–H_i", "method": "Plane-wave PAW DFT, in a supercell of 120 sites with one k-point away from Γ, Gaussian smearing of 0.01 eV and no symmetry, at 0 K and without vibrations, dispersion or spin–orbit coupling. Each charge starts from its own lowest site, structure and spin, which a search of many sites, rebonded shapes and random moves had found in r²SCAN and HSE06, without strain and with an older build. HSE06 relaxed the atoms to 0.005 eV/Å without strain, and to 0.01 at each strain of the series. DD-r²SCAN and r²SCAN each moved the atoms again, without strain. Each method has its own lattice and elastic constants, and its cutoff's middle is 510 eV in HSE06, 570 eV in DD-r²SCAN and 570 eV in r²SCAN. DD-r²SCAN is a dielectric-dependent global hybrid on r²SCAN, whose 22.5% of exact exchange is the inverse of r²SCAN's optical permittivity. Each relaxed cell was searched for lower electronic states. A strained one starts from the unstrained structure and magnetic order, so another form may come lower under strain. Dipoles come from the stress less the perfect supercell's, averaged over the defect's own symmetry. Charged formation energies have Kumagai and Oba's correction, with r²SCAN's static permittivity and its slope in the strain. Their dipoles take the band edge's own slope, in place of the program's estimated offset.", "known_error": "Against measurements, and as a share of their mean size, HSE06 missed the volumes of 12 dopants in Si, Ge, GaAs and diamond by 20% on average, the pressure shifts of 16 levels in Si, Ge, GaAs and InP by 19%, and the traceless dipoles of 6 defects in Si and diamond by 26%, with every clear sign right. Most of those levels' shifts are largely the band's own. No other host was checked, and so no oxide or nitride.", "definitions": "Strain and stress are positive in tension. The conventional cell's a lies along x and its b in the plane of x and y, and tensors are listed as xx, yy, zz, yz, xz and xy. The elastic dipole is minus the formation energy's slope in the strain, with the atoms' chemical potentials fixed. The relaxation volume is that energy's slope in the pressure, where 1 Å³ is 6.24 meV/GPa. It's the crystal's change of volume at a fixed number of sites. An atom's listed neighbours are only its nearest, and may leave out bonds that are over about a tenth longer. A charged defect's values depend on where its electrons go, and have the Fermi level tied to the valence band's top unless they name the conduction band. Where a strain splits either edge, dipoles and slopes take its mean, while the series takes the highest valence state and the lowest conduction one. In this host two valleys of the valence band's top are nearly level, so its slope is a blend of theirs. Under biaxial strain the crystal is a film on the named plane with a free face, and under uniaxial stress a bar along the named direction with free sides, both by linear elasticity. Slopes are for the printed orientation under each equivalent plane or direction. The series takes at each sign the one that lowers the energy most, as if the defect could turn. Each charge is oriented and turned by itself, so the difference of two charges' printed slopes needn't be a level's. The values hold only for the printed form and its copies under the host's symmetry. Any form on an unlike site or along an unlike bond wasn't strained, though it can lie close in energy and have slopes of the other sign.", "notes": ["At the charge -2: In the search this pair lay above its separated parts at every Fermi level, so it isn't bound, and would last only while they can't move."], "host_crystal": {"space_group": "P-3m1", "a_b_c_Å": {"HSE06": [3.919, 3.919, 6.139], "DD-r²SCAN": [3.923, 3.923, 6.111], "r²SCAN": [3.935, 3.935, 6.127]}, "volume_per_atom_Å3": {"HSE06": 16.33, "DD-r²SCAN": 16.29, "r²SCAN": 16.43}, "bulk_modulus_GPa": {"HSE06": 117, "DD-r²SCAN": 121, "r²SCAN": 116}, "elastic_constants_in_HSE06_GPa": {"C11": 215, "C12": 127, "C13": 83, "C14": 35, "C24": -35, "C33": 138, "C44": 63, "C56": 35, "C66": 44}, "band_gap_eV": {"HSE06": 5.28, "DD-r²SCAN": 6.05, "r²SCAN": 4.23}, "gap_under_pressure_meV_per_GPa": {"HSE06": 5.2, "DD-r²SCAN": 3.0, "r²SCAN": 1.8}, "dipole_to_add_per_unit_charge_for_the_conduction_band_in_HSE06_eV": [3.6, 3.6, -1.3, 0.0, 0.0, 0.0]}, "states": [{"charge": 2, "net_spin_μB": 0, "structure_in_HSE06": {"point_group_within_0.1_Å": "m", "in_words": "One H lies between the sites, with 1 O at 0.98 Å. A second has the same distances. The host's other largest moves are O by 1.17 Å and La by 0.31 Å.", "nearest_atoms_Å": ["H -0.69 1.20 0.01", "H 0.69 -1.20 -0.01", "O -1.41 1.72 0.43", "O 0.78 -2.07 0.44", "O 0.58 0.34 -0.69", "La -1.43 -0.82 -1.26"]}, "Bader_charges_and_volumes_in_HSE06": "H +0.56 e and 1.3 Å³; H +0.56 e and 1.3 Å³; the perfect host's La +2.13 e and 18.6 Å³; the perfect host's O -1.42 e and 14.8 Å³", "elastic_dipole_eV": {"HSE06": [13.0, 10.8, 13.9, 1.2, 2.1, 1.9], "DD-r²SCAN": [12.9, 10.6, 13.7, 1.2, 2.1, 2.0], "r²SCAN": [11.7, 9.5, 14.4, 1.2, 2.0, 1.9]}, "relaxation_volume_Å3": {"HSE06": 17.9, "DD-r²SCAN": 17.2, "r²SCAN": 18.0}, "relaxation_volume_with_the_Fermi_level_at_the_conduction_band_Å3": {"HSE06": 19.6, "DD-r²SCAN": 18.2, "r²SCAN": 18.6}, "slopes_of_the_formation_energy": {"meV_per_%_of_biaxial_strain": {"(0 0 1)": {"HSE06": -72, "DD-r²SCAN": -62, "r²SCAN": -29}}, "meV_per_%_of_strain_under_uniaxial_stress": {"[1 0 0], [1 1 0]": {"HSE06": -19, "DD-r²SCAN": -21, "r²SCAN": -14}, "[0 1 0]": {"HSE06": 2, "DD-r²SCAN": 5, "r²SCAN": 12}}}}, {"charge": 0, "net_spin_μB": 0, "structure_in_HSE06": {"point_group_within_0.1_Å": "2/m", "in_words": "One H lies between the sites, with 1 H at 0.74 Å, 1 O at 2.08 Å, 2 O at 2.38 Å and 3 La at 2.53 to 2.58 Å. A second has the same distances.", "nearest_atoms_Å": ["H -0.31 -0.18 0.10", "H 0.31 0.18 -0.09", "O -1.97 -1.14 0.89", "O 1.97 1.14 -0.88", "O 2.00 -1.16 0.92", "O 0.00 2.31 0.91", "O -2.00 1.16 -0.91", "O 0.00 -2.32 -0.91", "La 1.97 1.14 1.57", "La -1.97 -1.14 -1.56", "La 1.97 -1.15 -1.54", "La -0.01 2.28 -1.54", "La 0.01 -2.28 1.55", "La -1.97 1.15 1.55"]}, "Bader_charges_and_volumes_in_HSE06": "H -0.02 e and 3.8 Å³; H -0.02 e and 3.8 Å³", "elastic_dipole_eV": {"HSE06": [3.0, 3.3, 1.1, 0.3, 0.4, -0.3], "DD-r²SCAN": [3.0, 3.4, 1.1, 0.3, 0.5, -0.3], "r²SCAN": [3.0, 3.4, 1.1, 0.3, 0.4, -0.4]}, "relaxation_volume_Å3": {"HSE06": 2.6, "DD-r²SCAN": 2.5, "r²SCAN": 2.5}, "slopes_of_the_formation_energy": {"meV_per_%_of_biaxial_strain": {"(0 0 1)": {"HSE06": -49, "DD-r²SCAN": -50, "r²SCAN": -50}}, "meV_per_%_of_strain_under_uniaxial_stress": {"[1 0 0], [1 1 0]": {"HSE06": -3, "DD-r²SCAN": -4, "r²SCAN": -4}, "[0 1 0]": {"HSE06": -19, "DD-r²SCAN": -20, "r²SCAN": -20}}}}, {"charge": -2, "net_spin_μB": 0, "structure_in_HSE06": {"point_group_within_0.1_Å": "2/m", "in_words": "One H lies between the sites, with 6 O at 2.55 to 2.56 Å, 6 La at 2.62 to 2.69 Å and 2 O at 3.04 Å. A second has the same distances.", "nearest_atoms_Å": ["H 1.96 0.00 0.01", "H -1.96 0.00 0.00", "O 0.00 -1.29 0.99", "O 1.94 2.37 0.95", "O 1.94 -2.37 -0.94", "O -1.94 2.37 0.95", "O -1.94 -2.37 -0.94", "O 0.00 1.29 -0.98", "O -4.03 -1.19 0.93", "O 4.03 -1.19 0.93", "O -4.03 1.19 -0.92", "O 4.03 1.19 -0.92", "La -3.83 1.08 1.50", "La 3.83 1.08 1.50", "La -3.83 -1.08 -1.49", "La 3.83 -1.08 -1.49", "La 0.00 -1.05 -1.42", "La 0.00 1.05 1.43", "La 2.02 -2.23 1.51", "La -2.02 2.23 -1.50"]}, "Bader_charges_and_volumes_in_HSE06": "H -0.61 e and 7.6 Å³; H -0.61 e and 7.6 Å³", "elastic_dipole_eV": {"HSE06": [10.4, 11.9, 2.5, -0.2, 0.0, 0.0], "DD-r²SCAN": [10.3, 11.8, 1.7, -0.3, 0.0, 0.0], "r²SCAN": [10.9, 12.3, 0.6, -0.3, 0.0, 0.0]}, "relaxation_volume_Å3": {"HSE06": 7.9, "DD-r²SCAN": 6.8, "r²SCAN": 6.4}, "relaxation_volume_with_the_Fermi_level_at_the_conduction_band_Å3": {"HSE06": 6.3, "DD-r²SCAN": 5.8, "r²SCAN": 5.8}, "slopes_of_the_formation_energy": {"meV_per_%_of_biaxial_strain": {"(0 0 1)": {"HSE06": -193, "DD-r²SCAN": -200, "r²SCAN": -225}}, "meV_per_%_of_strain_under_uniaxial_stress": {"[1 0 0]": {"HSE06": -21, "DD-r²SCAN": -29, "r²SCAN": -34}, "[1 1 0], [0 1 0]": {"HSE06": -38, "DD-r²SCAN": -43, "r²SCAN": -48}}}}], "levels": [{"transition": "(+2/0)", "above_the_valence_band_eV": {"HSE06": 3.16, "DD-r²SCAN": 3.49, "r²SCAN": 2.26}, "growth_of_its_distance_from_the_valence_band_meV_per_GPa": {"HSE06": -48, "DD-r²SCAN": -46, "r²SCAN": -48}, "growth_of_its_distance_from_the_conduction_band_meV_per_GPa": {"HSE06": 53, "DD-r²SCAN": 49, "r²SCAN": 50}}, {"transition": "(0/-2)", "above_the_valence_band_eV": {"HSE06": 3.65, "DD-r²SCAN": 4.11, "r²SCAN": 2.94}, "growth_of_its_distance_from_the_valence_band_meV_per_GPa": {"HSE06": 17, "DD-r²SCAN": 13, "r²SCAN": 12}, "growth_of_its_distance_from_the_conduction_band_meV_per_GPa": {"HSE06": -11, "DD-r²SCAN": -10, "r²SCAN": -10}}], "agreement_of_the_methods": "Each of the defect's volumes and slopes has 3 methods. Of the 17 that aren't close to zero, they agree on every sign, and their range is a median 12% of the largest size. They agree on the order of the charges' volumes. With r²SCAN in a supercell of 240 sites with its own shape and k-point, the relaxation volume of the charge +2 is 18.1 Å³ against 18.0, which differs by 0% of the host's volume per atom. Its dipole's components change by up to 0.1 eV and its principal values by 0.1, of at most 16.1. With r²SCAN in a supercell of 240 sites with its own shape and k-point, the relaxation volume of the charge 0 is 2.5 Å³ against 2.5, which differs by 0% of the host's volume per atom. Its dipole's components change by up to 0.0 eV and its principal values by 0.0, of at most 3.6. With r²SCAN in a supercell of 240 sites with its own shape and k-point, the relaxation volume of the charge -2 is 6.3 Å³ against 6.4, which differs by 0% of the host's volume per atom. Its dipole's components change by up to 0.4 eV and its principal values by 0.4, of at most 12.3.", "series_in_HSE06": {"hydrostatic_pressure": {"volume_change_%": [-1.5, 0.0, 1.5], "pressure_GPa": [1.81, 0.0, -1.7], "band_gap_eV": [5.284, 5.28, 5.272], "charge_+2": {"change_in_formation_energy_meV": [199, 0, -199], "the_same_at_the_conduction_band_meV": [208, 0, -214], "mean_distance_from_H_to_its_1_nearest_O_Å": [0.982, 0.982, 0.982]}, "charge_0": {"change_in_formation_energy_meV": [28, 0, -28], "mean_distance_from_H_to_its_1_nearest_H_Å": [0.744, 0.745, 0.745]}, "charge_-2": {"change_in_formation_energy_meV": [80, 0, -88], "mean_distance_from_H_to_its_6_nearest_O_Å": [2.545, 2.553, 2.562]}, "(+2/0)_above_the_valence_band_eV": [3.075, 3.16, 3.246], "(0/-2)_above_the_valence_band_eV": [3.678, 3.653, 3.622]}, "biaxial_strain_on_(0 0 1)": {"strain_%": [-2.0, -1.0, 0.0, 1.0, 2.0], "stress_GPa": [-5.24, -2.52, 0.0, 2.3, 4.39], "volume_change_per_unit_strain": 0.79, "band_gap_eV": [5.377, 5.353, 5.28, 5.163, 5.05], "rise_of_the_valence_top_beyond_its_mean_slope_meV": [62, 15, 0, 29, 56], "charge_+2": {"change_in_formation_energy_meV": [246, 96, 0, -18, -52], "the_same_at_the_conduction_band_meV": [440, 242, 0, -251, -511], "mean_distance_from_H_to_its_1_nearest_O_Å": [0.983, 0.982, 0.982, 0.981, 0.98]}, "charge_0": {"change_in_formation_energy_meV": [103, 50, 0, -48, -96], "mean_distance_from_H_to_its_1_nearest_H_Å": [0.744, 0.745, 0.745, 0.745, 0.745]}, "charge_-2": {"change_in_formation_energy_meV": [290, 168, 0, -242, -473], "mean_distance_from_H_to_its_6_nearest_O_Å": [2.517, 2.535, 2.553, 2.571, 2.589]}, "(+2/0)_above_the_valence_band_eV": [3.089, 3.137, 3.16, 3.145, 3.138], "(0/-2)_above_the_valence_band_eV": [3.746, 3.711, 3.653, 3.556, 3.464]}, "uniaxial_stress_along_[1 0 0]_unless_another_is_named": {"strain_%": [-1.0, 0.0, 1.0], "stress_GPa": [-0.83, 0.0, 0.81], "volume_change_per_unit_strain": 0.13, "band_gap_eV": [5.257, 5.28, 5.249], "rise_of_the_valence_top_beyond_its_mean_slope_meV": [35, 0, 14], "charge_+2": {"direction": ["[0 1 0]", null, "[1 0 0]"], "change_in_formation_energy_meV": [70, 0, 8], "the_same_at_the_conduction_band_meV": [24, 0, -53], "mean_distance_from_H_to_its_1_nearest_O_Å": [0.982, 0.982, 0.982]}, "charge_0": {"direction": ["[1 0 0]", null, "[0 1 0]"], "change_in_formation_energy_meV": [3, 0, -20], "mean_distance_from_H_to_its_1_nearest_H_Å": [0.746, 0.745, 0.747]}, "charge_-2": {"direction": ["[1 0 0]", null, "[1 1 0]"], "change_in_formation_energy_meV": [-46, 0, -68], "mean_distance_from_H_to_its_6_nearest_O_Å": [2.551, 2.553, 2.557]}, "(+2/0)_above_the_valence_band_eV": [3.127, 3.16, 3.146], "(0/-2)_above_the_valence_band_eV": [3.628, 3.653, 3.628]}}, "run_times": ["HSE06 relaxation and search for lower states of the perfect supercell, in the DFT code (120 atoms): 48 s on one H200.", "HSE06 relaxation and search for lower states, in the DFT code, 3 runs (122 atoms): 40 to 41 s each on one H200.", "HSE06 relaxations and searches for lower states under strain of the perfect supercell, in the DFT code, 5 runs (120 atoms): 47 to 87 s each on one H200.", "HSE06 relaxations and searches for lower states under strain, in the DFT code, 3 runs (122 atoms): 182 to 203 s each on one H200.", "DD-r²SCAN relaxation and search for lower states of the perfect supercell, in the DFT code (120 atoms): 39 s on one H200.", "DD-r²SCAN relaxation and search for lower states, in the DFT code, 3 runs (122 atoms): 43 to 48 s each on one H200.", "r²SCAN relaxation and search for lower states of the perfect supercell, in the DFT code (120 atoms): 177 s on 8 vCPUs (AMD EPYC).", "r²SCAN relaxation and search for lower states, in the DFT code, 3 runs (122 atoms): 154 to 162 s each on 8 vCPUs (AMD EPYC).", "r²SCAN relaxation and search for lower states of the perfect supercell, in the DFT code (240 atoms): 481 s on 16 vCPUs (AMD EPYC).", "r²SCAN relaxation and search for lower states, in the DFT code, 3 runs (242 atoms): 515 to 604 s each on 16 vCPUs (AMD EPYC)."]}